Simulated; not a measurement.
{"subject": "a clean grain boundary", "material": "CoSi (B20)", "boundary": "Σ13 (320) twin boundary", "method": "Plane-wave PAW DFT in our DFT code, at 0 K, without vibrations or spin–orbit coupling. The cell is a periodic bicrystal of 176 atoms, with two equivalent boundaries about 14 Å apart. r²SCAN relaxed its atoms (to 0.01 eV/Å, from a shaken start in place of the program's test for saddles) and its third vector, with the other two held at r²SCAN's bulk lattice. The boundary's energy is the bicrystal's excess over the perfect crystal, on the same k-points in the plane. The work of separation is the energy to part one boundary into two faces in the same repeat, so it has no plastic work and no larger reconstruction. The faces are as the cut leaves them, and may keep part of the boundary. r²SCAN relaxed the faces on a coarser mesh, and their energy is on the bicrystal's. The values in PBEsol and RPBE are single points on r²SCAN's structures, scaled evenly to each method's own bulk volume. The bicrystal's mesh has 56 k-points, a Gaussian smearing of 0.15 eV is extrapolated to none, and the smooth cutoff's middle is 510 eV in r²SCAN, 450 eV in PBEsol and 450 eV in RPBE. The search for lower electronic states was on for these energies.", "search": "Potentials only proposed the structures. 3,957 trials, many with annealing, varied the grains' slide and the boundary's number of atoms, in one coincidence cell alone, at the crystal's own composition. Most ran on the learned potential NEP89, and the learned potential PET-MAD ranked the best. The first two searches, which were independent, ended on the same energy. r²SCAN relaxed 3 candidates, and this is the lowest that ended soundly, or the simplest within 0.003 J/m² plus 0.7% of it. The cut is the weakest that the potential found among 125 flat and wavy ones, with the two weakest compared in r²SCAN.", "lab_check": "Our energies of conducting compounds' boundaries have no lab check, as we found no usable measurement.", "our_tests": "These are of samples from all our crystals. Of 62 boundaries searched again, about three times as long and from other seeds, 4 fell by 3 to 5% in energy and no other by over 1%. In 30, grains 1.7 times as thick changed the energy by 1.3% on average (at most 6.5%), and the excess volume by 0.03 Å (10% of its mean). Relaxing 13 again, with no symmetry and the program's own tolerances and test for saddles, left 12 within 0.5%, while one grain of the other transformed. On six, VASP's r²SCAN was within 3% of our DFT code's in the work of separation, and in the energy within 4%, or 0.003 J/m² for a twin of 0.02.", "doubts": ["Its work of separation is an upper bound, as a larger repeat or a further search may find a weaker cut.", "Some of these results are doubtful; see the notes after them."], "geometry": {"relation": "The upper grain is the lower one turned by 180° about the boundary's normal.", "disorientation_deg": 67.4, "lower_grain's_directions": {"x": "[001]", "y": "[2-30]"}, "r²SCAN_lattice_constants_A": [4.382, 4.382, 4.382], "in_series": ["twins by 180° on planes through [001], at 67.4° (twice the plane's angle to (100))"]}, "boundary_energy_J_m2": {"r²SCAN": 1.446, "PBEsol": 1.497, "RPBE": 1.25}, "r²SCAN_plain_faces": {"about": "r²SCAN relaxed the perfect crystal's slab, 14 Å thick or more and in its smallest repeat, at the flat cut on this plane that the potential found weakest. Where the grains' planes differ, it's the mean of their two slabs. The work to those faces is the work of that cleaving less the boundary's energy.", "work_of_cleaving_the_perfect_crystal_J_m2": 4.19, "work_of_separation_to_those_faces_J_m2": 2.75}, "r²SCAN_form": {"about": "A bond joins unlike atoms within 2.99 Å, so any between like atoms go uncounted. An atom is disturbed if its nearest shells, of twelve or more atoms, lie, as a root mean square, over a tenth of the shortest bond from their places in either grain. A hole's radius is the distance from its middle to the nearest nucleus. Counts are for one boundary.", "excess_volume_A3_per_A2": 0.26, "repeat_in_coincidence_cells": 1, "repeat's_area_A2": 69.2, "the_boundary's_plane_is": "no mirror or glide plane", "disturbed_atoms_per_nm2": 43.3, "net_bonds_missing_per_nm2": 14.4, "bonds_cut_in_separation_per_nm2": 23.1, "shortest_distances_A": {"bicrystal": {"Co–Co": 2.57, "Co–Si": 2.15, "Si–Si": 2.38}, "bulk": {"Co–Co": 2.7, "Co–Si": 2.29, "Si–Si": 2.71}}, "roomiest_hole's_radius_A": {"bicrystal": 2.06, "bulk": 1.79}}, "r²SCAN_sites": {"about": "The 12 most disturbed of the boundary's unlike sites, and then the bulk's.", "columns": ["element", "height_over_the_boundary_A", "in_each_repeat", "bonds", "shortest_bond_A", "mean_bond_A", "voronoi_volume_A3", "bader_charge_e", "moment_muB"], "rows": [["Co", 0.36, 2, 5, 2.15, 2.18, 10.8, -1.12, 0.0], ["Si", 1.05, 2, 6, 2.18, 2.29, 11.2, 0.54, -0.01], ["Co", 1.27, 2, 7, 2.29, 2.39, 11.3, -0.35, -0.2], ["Co", 1.23, 2, 7, 2.25, 2.38, 11.1, -0.44, -0.04], ["Co", 1.41, 2, 6, 2.21, 2.32, 11.1, -0.48, 0.34], ["Si", 0.72, 2, 6, 2.18, 2.32, 11.1, 0.6, 0.0], ["Co", 0.31, 2, 6, 2.18, 2.27, 10.8, -0.73, -0.02], ["Si", 0.81, 2, 7, 2.15, 2.32, 10.4, 0.6, 0.01], ["Si", 1.9, 2, 7, 2.22, 2.3, 10.3, 0.54, 0.0], ["Si", 1.8, 2, 6, 2.2, 2.38, 11.9, 0.54, 0.0], ["Si", 2.04, 2, 6, 2.15, 2.33, 11.8, 0.7, 0.0], ["Co", 1.12, 2, 6, 2.27, 2.37, 12.0, -0.32, -0.1], ["Co", "bulk", null, 7, 2.29, 2.35, 10.5, -0.53, 0.0], ["Si", "bulk", null, 7, 2.29, 2.35, 10.6, 0.53, 0.0]]}, "r²SCAN_other_forms": [{"repeat_in_coincidence_cells": 1, "boundary_energy_J_m2": 1.516, "excess_volume_A3_per_A2": 0.31}, {"repeat_in_coincidence_cells": 1, "boundary_energy_J_m2": 1.532, "excess_volume_A3_per_A2": 0.23}], "r²SCAN_structure": {"about": "The relaxed bicrystal, in Cartesian Å. One boundary lies at z = 13.64, and the other at about 0.", "cell": [[4.382, 0.0, 0.0], [0.0, 15.801, 0.0], [0.0, 0.0, 27.27]], "atoms": ["Co 0.47 6.81 0.31", "Co 1.66 10.71 0.36", "Si 2.66 6.02 0.60", "Si 1.72 8.54 0.72", "Si 0.50 4.61 0.81", "Si 3.67 1.70 1.05", "Co 2.66 3.74 1.12", "Co 3.86 15.27 1.23", "Co 0.46 12.81 1.27", "Co 1.58 1.03 1.41", "Si 2.69 12.01 1.80", "Si 1.72 14.62 1.90", "Si 0.33 10.47 2.04", "Si 3.94 7.86 2.13", "Co 2.66 9.66 2.49", "Co 3.90 5.62 2.56", "Co 1.71 7.16 2.63", "Co 0.38 3.09 2.64", "Si 1.77 4.91 3.04", "Si 2.50 2.36 3.11", "Si 3.94 13.91 3.20", "Si 0.36 0.72 3.22", "Co 2.62 15.77 3.64", "Co 1.70 13.22 3.74", "Co 3.89 11.67 3.78", "Co 0.42 9.15 3.95", "Si 1.74 10.98 4.27", "Si 2.55 8.39 4.40", "Si 0.37 6.80 4.45", "Si 3.93 4.22 4.49", "Co 2.60 6.05 4.89", "Co 3.87 1.96 4.95", "Co 1.68 3.53 5.00", "Co 0.42 15.21 5.09", "Si 1.73 1.26 5.47", "Si 2.56 14.45 5.53", "Si 0.38 12.87 5.62", "Si 3.93 10.29 5.75", "Co 2.60 12.13 6.08", "Co 3.88 8.03 6.22", "Co 1.69 9.60 6.27", "Co 0.41 5.49 6.35", "Si 1.74 7.33 6.73", "Si 2.55 4.75 6.79", "Si 0.36 3.15 6.85", "Si 3.93 0.57 6.90", "Co 2.60 2.41 7.28", "Co 3.88 14.10 7.37", "Co 1.69 15.68 7.42", "Co 0.41 11.57 7.56", "Si 1.74 13.41 7.89", "Si 2.57 10.83 8.02", "Si 0.37 9.25 8.11", "Si 3.92 6.64 8.16", "Co 2.61 8.49 8.54", "Co 3.87 4.37 8.64", "Co 1.68 5.94 8.69", "Co 0.41 1.85 8.75", "Si 1.74 3.68 9.14", "Si 2.56 1.10 9.18", "Si 0.36 15.31 9.23", "Si 3.93 12.72 9.36", "Co 2.61 14.55 9.68", "Co 1.69 12.03 9.86", "Co 3.90 10.48 9.89", "Co 0.43 7.93 10.00", "Si 2.55 7.18 10.41", "Si 1.74 9.80 10.43", "Si 0.31 5.54 10.52", "Si 3.96 2.99 10.60", "Co 2.57 4.81 10.99", "Co 3.90 0.74 11.00", "Co 1.71 2.28 11.07", "Co 0.46 14.04 11.15", "Si 1.74 0.04 11.51", "Si 2.52 13.23 11.60", "Si 3.91 9.08 11.73", "Si 0.50 11.69 11.83", "Co 3.77 6.87 12.23", "Co 2.65 10.89 12.36", "Co 1.67 8.43 12.41", "Co 0.47 4.16 12.52", "Si 1.48 6.20 12.59", "Si 2.69 3.29 12.82", "Si 3.91 15.16 12.91", "Si 0.47 1.88 13.03", "Co 3.85 12.99 13.27", "Co 2.66 1.09 13.32", "Co 3.91 8.99 13.95", "Co 2.72 5.09 14.00", "Si 1.72 9.78 14.24", "Si 2.66 7.26 14.36", "Si 3.88 11.19 14.45", "Si 0.71 14.10 14.68", "Co 1.72 12.06 14.75", "Co 0.52 0.53 14.86", "Co 3.92 2.99 14.91", "Co 2.81 14.77 15.04", "Si 1.69 3.79 15.44", "Si 2.66 1.18 15.54", "Si 4.06 5.33 15.67", "Si 0.45 7.94 15.76", "Co 1.73 6.14 16.12", "Co 0.49 10.18 16.20", "Co 2.68 8.64 16.27", "Co 4.01 12.71 16.28", "Si 2.62 10.89 16.67", "Si 1.88 13.44 16.75", "Si 0.45 1.89 16.84", "Si 4.02 15.08 16.86", "Co 1.76 0.03 17.27", "Co 2.68 2.58 17.38", "Co 0.50 4.13 17.41", "Co 3.97 6.65 17.59", "Si 2.64 4.82 17.91", "Si 1.83 7.41 18.04", "Si 4.01 9.00 18.09", "Si 0.46 11.58 18.13", "Co 1.78 9.75 18.52", "Co 0.51 13.84 18.58", "Co 2.70 12.27 18.63", "Co 3.96 0.59 18.73", "Si 2.65 14.54 19.11", "Si 1.82 1.35 19.16", "Si 4.01 2.93 19.25", "Si 0.45 5.51 19.38", "Co 1.78 3.67 19.71", "Co 0.50 7.77 19.85", "Co 2.69 6.20 19.90", "Co 3.97 10.31 19.99", "Si 2.65 8.47 20.37", "Si 1.83 11.06 20.42", "Si 4.02 12.65 20.48", "Si 0.46 15.23 20.54", "Co 1.78 13.39 20.92", "Co 0.50 1.70 21.00", "Co 2.69 0.13 21.05", "Co 3.97 4.23 21.19", "Si 2.65 2.39 21.52", "Si 1.82 4.97 21.65", "Si 4.01 6.55 21.74", "Si 0.46 9.16 21.80", "Co 1.77 7.31 22.18", "Co 0.51 11.43 22.27", "Co 2.70 9.86 22.32", "Co 3.97 13.95 22.38", "Si 2.65 12.12 22.78", "Si 1.82 14.70 22.82", "Si 4.02 0.49 22.87", "Si 0.45 3.08 23.00", "Co 1.77 1.25 23.32", "Co 2.69 3.77 23.49", "Co 0.49 5.32 23.53", "Co 3.95 7.87 23.63", "Si 1.83 8.62 24.05", "Si 2.64 6.01 24.07", "Si 4.07 10.26 24.16", "Si 0.43 12.81 24.23", "Co 1.82 10.99 24.63", "Co 0.48 15.06 24.64", "Co 2.68 13.52 24.71", "Co 3.92 1.76 24.78", "Si 2.64 15.76 25.14", "Si 1.87 2.57 25.23", "Si 0.47 6.72 25.37", "Si 3.88 4.11 25.47", "Co 0.61 8.93 25.86", "Co 1.73 4.91 26.00", "Co 2.71 7.37 26.04", "Co 3.91 11.64 26.15", "Si 2.91 9.60 26.22", "Si 1.69 12.51 26.46", "Si 0.47 0.64 26.55", "Si 3.91 13.92 26.67", "Co 0.53 2.81 26.91", "Co 1.72 14.71 26.96"]}, "notes_on_the_results": {"doubts": ["r²SCAN gives this crystal's boundaries and faces moments that are weaker or absent in our other methods, and which may be its error. ", "In r²SCAN the bicrystal is spin-polarised.", "In r²SCAN, PBEsol and RPBE the cleaved cell is spin-polarised."]}, "run_times": ["search for the boundary's low forms, on the learned potential NEP89 (in LAMMPS) and the learned potential PET-MAD, 4 runs: 1,773 to 2,322 s each on 16 vCPUs (AMD EPYC).", "r²SCAN relaxation of the bulk, in our DFT code (8 atoms): 51 s on 16 vCPUs (AMD EPYC).", "r²SCAN relaxation of one form of the boundary, with single points of it and of the perfect crystal, in our DFT code, 3 runs (176 atoms): 373 to 495 s each on 32 vCPUs (AMD EPYC, Intel Xeon).", "r²SCAN single points of the bicrystal and the perfect crystal, in our DFT code (176 atoms): 3,384 s on 32 vCPUs (AMD EPYC).", "search for the weakest cut, on the learned potential PET-MAD (176 atoms): 171 s on 16 vCPUs (AMD EPYC).", "r²SCAN relaxation and single point of the cleaved cell, in our DFT code, 3 runs (96 to 176 atoms): 260 to 708 s each on one H100.", "PBEsol relaxation of the bulk, in our DFT code (8 atoms): 31 s on 16 vCPUs (AMD EPYC).", "PBEsol single points of the bicrystal and the perfect crystal, in our DFT code (176 atoms): 59 s on one H100.", "PBEsol single point of the cleaved cell, in our DFT code (176 atoms): 85 s on one H100.", "RPBE relaxation of the bulk, in our DFT code (8 atoms): 30 s on 16 vCPUs (AMD EPYC).", "RPBE single points of the bicrystal and the perfect crystal, in our DFT code (176 atoms): 50 s on one H100.", "RPBE single point of the cleaved cell, in our DFT code (176 atoms): 128 s on one H100.", "r²SCAN single points of the bicrystal and the perfect crystal, in our DFT code, 2 runs (176 atoms): 187 to 205 s each on one H100.", "search for the perfect crystal's weakest flat cut, on the learned potential PET-MAD (96 atoms): 40 s on 8 vCPUs (AMD EPYC)."]}